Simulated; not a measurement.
{"property": "migration barrier, by several methods", "host": "InGaAs2", "host_structure": "ordered zinc-blende", "defect": "interstitial H", "charge": 1, "unpaired_electrons": 0, "definition": "The highest point of the lowest path that was found on which the guest can travel without end in at least one direction, counted from the defect's lowest form (a form is a relaxed local minimum), at a fixed charge and spin. As for diffusion in equilibrium, the path needn't pass through that form, though a guest that starts there has to get out of it first. The guest may take a host atom's site while that atom stays beside it (within 3.3 Å for the lowest form, unless the path has a lower one, and about 4.7 Å on the way, or 0.3 Å more in the larger cell). It leaves out the energy to form the defect, and any trapping at others. That path is r²SCAN's, for travel along [0 1 0]. A rough first look in r²SCAN tried the charges +1 and −1. This one was taken as the lowest of those over part of the gap. It needn't be the stable one at a given Fermi level.", "in_every_method": "The structures are r²SCAN's, in fixed supercells on the host's r²SCAN lattice, and the other methods' values are at those. A method shares the doubts of those that it builds on. There is no zero-point, thermal or spin–orbit term, and the two functionals have no added dispersion term. The values are for supercells with no spin polarisation, and a state with opposite moments on two parts of the defect can be lower. A charged cell has a uniform background, and no correction, which would nearly cancel in a barrier.", "check_against_measurements": "The measured barriers were of guests and vacancies, mostly in silicon, all under 2.1 eV, and none of a halogen. RPA+ and CCSD(T) came no nearer than r²SCAN. The search can miss a lower form or path, which no later method would mend, and a measured barrier can include trapping or be along a harder direction.", "methods": [{"method": "r²SCAN", "program": "dft", "how": "Plane-wave PAW DFT, on the host's r²SCAN lattice, with the supercell fixed and all atoms free. Forms were relaxed from many starts and joined by climbing-image elastic bands, in r²SCAN at 420 eV, in 64 sites with 2×2×2 k-points. The search then went on from its low forms and hops in 144 sites with one mean-value k-point. In all it took 92 relaxations and 44 bands in r²SCAN. r²SCAN's barrier is from single points on the deciding structures, at 520 eV with 2×2×2 k-points. Those runs were made earlier, and aren't among the times below.", "known_error": "It missed 20 measured barriers in covalent semiconductors by 0.11 eV on average (at worst 0.75 too low).", "barrier_eV": 0.65}, {"method": "HSE06", "program": "dft", "how": "r²SCAN's value, plus the change from r²SCAN to HSE06 in self-consistent single points, in 64 sites at 520 eV with 2×2×2 k-points.", "known_error": "It missed 20 measured barriers in covalent semiconductors by 0.14 eV on average (at worst 0.76 too low).", "barrier_eV": 0.71}, {"method": "RPA+ on r²SCAN's orbitals", "program": "dft", "how": "r²SCAN's value, plus the change from r²SCAN to exact exchange with random-phase correlation and a local short-range correction, evaluated once on r²SCAN's orbitals. That is for the whole cell of 64 sites at 500 eV, without the cores' correlation, at the one k-point (½, ½, 0).", "known_error": "It missed 19 measured barriers in covalent semiconductors by 0.11 eV on average (at worst 0.78 too low). Another k-point moved its change by up to 0.24 eV in a test with a small gap, and by 0.03 or less in four others.", "barrier_eV": 0.72, "each_run_with_its_scf": ["38.9 minutes on 32 vCPUs, with 27 GiB", "33.2 minutes on 32 vCPUs, with 27 GiB"]}, {"method": "RPA+ on HSE06's orbitals", "program": "dft", "how": "HSE06's value, plus the change from HSE06 to exact exchange with random-phase correlation and a local short-range correction, evaluated once on HSE06's orbitals. That is for the whole cell of 64 sites at 500 eV, without the cores' correlation, at the one k-point (½, ½, 0).", "known_error": "It missed 20 measured barriers in covalent semiconductors by 0.11 eV on average (at worst 0.77 too low). Other k-points moved its change by up to 0.05 eV in five hops in Si and Ge.", "doubts": ["Some of these results are doubtful; see the notes after them."], "barrier_eV": 0.73, "each_run_with_its_scf": ["52.0 minutes on 60 vCPUs, with 48 GiB", "58.2 minutes on 60 vCPUs, with 48 GiB"], "notes_on_the_results": {"doubts": ["The program warned of gap_may_close, as given below."]}}, {"method": "CCSD(T) embedded in RPA+", "program": "dft", "how": "The value in RPA+ on HSE06's orbitals, plus the change when coupled cluster with singles, doubles and perturbative triples replaces it for 56 electrons on and around 1 H, 2 As, 1 Ga and 1 In, in the same cell and at the same k-point. It keeps about 8 to 11 virtual natural orbitals for each occupied one, with an MP2 correction for more. The rest of the crystal stays in RPA+.", "known_error": "It missed 20 measured barriers in covalent semiconductors by 0.11 eV on average (at worst 0.73 too low). A larger region or more virtual orbitals moved it by up to 0.03 eV in five simple closed-shell hops.", "doubts": ["Some of these results are doubtful; see the notes after them."], "barrier_eV": 0.74, "each_run_with_its_scf_and_rpa": ["114.6 minutes on 60 vCPUs, with 52 GiB", "55.8 minutes on 60 vCPUs, with 51 GiB"], "notes_on_the_results": {"doubts": ["The region's orbitals weren't clearly set apart from the rest in both structures, so the two regions may not be alike.", "The program warned of gap_may_close, as given below."]}}], "warnings_in_those_runs": {"gap_may_close": "In an SCF for embedding: The band gap may be spurious or overestimated because this calculation uses exact exchange with too few k-points.", "correlation_precision": "With these settings, the correlated method runs partly below double precision."}, "structures": {"about": "r²SCAN's places in the smaller cell, in Å, of the atoms near the change, at the minimum and then at the saddle, where like atoms are paired by nearness. The saddle needn't lie beside the minimum, so the arrows needn't show a single hop, and an atom's periodic image may be nearer to the guest than the place that is shown. A star marks CCSD(T)'s region.", "unit_cell_ang": [[4.153, 0.0, 0.0], [0.0, 4.153, 0.0], [0.0, 0.0, 5.924]], "supercell_ang": [[0.0, 0.0, 11.847], [8.305, 8.305, 5.924], [-8.305, 8.305, -5.924]], "atoms": ["H* 0.00 0.00 0.00 → -0.83 -2.06 -0.65", "As* -1.22 0.02 -0.94 → -0.83 -0.13 -0.67", "As* -0.83 -4.14 -0.69 → -0.83 -3.98 -0.67", "Ga* 1.70 0.02 0.95 → 1.28 0.00 0.68", "In* -0.86 -2.16 -2.38 → -0.83 -2.06 -2.70", "Ga -3.07 0.02 0.70 → -2.95 0.00 0.68", "As 1.27 -2.09 2.07 → 1.27 -2.06 2.05", "As 1.27 2.14 2.07 → 1.23 2.09 2.02", "Ga 1.26 -4.15 0.64 → 1.28 -4.11 0.68", "Ga -2.91 -4.13 0.67 → -2.95 -4.11 0.68"]}, "run_times": ["r²SCAN single point, in the DFT code, 2 runs (65 atoms): 37 to 43 s each on 16 vCPUs (AMD EPYC).", "HSE06 single point, in the DFT code, 2 runs (65 atoms): 233 to 241 s each on 16 vCPUs (AMD EPYC).", "RPA+ single point on r²SCAN's orbitals, in the DFT code, 2 runs (65 atoms): 1,996 to 2,335 s each on 32 vCPUs (AMD EPYC).", "RPA+ single point on HSE06's orbitals, in the DFT code, with no result, 2 runs (65 atoms): 1,009 to 1,087 s each on 32 vCPUs (AMD EPYC).", "RPA+ single point on HSE06's orbitals, in the DFT code, 2 runs (65 atoms): 3,124 to 3,491 s each on 60 vCPUs (Intel Xeon).", "CCSD(T) within RPA+ single point on HSE06's orbitals, in the DFT code, with no result, 2 runs (65 atoms): 1,042 to 1,118 s each on 32 vCPUs (AMD EPYC).", "CCSD(T) within RPA+ single point on HSE06's orbitals, in the DFT code, 2 runs (65 atoms): 3,350 to 6,878 s each on 60 vCPUs (AMD EPYC, Intel Xeon)."]}